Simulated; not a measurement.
{"formula": "LiSrSnN", "space_group": "I4mm", "property": "plasma frequency and Fermi velocity", "method": {"name": "r²SCAN", "program": "The DFT code and BoltzTraP2 26.3.1", "known_error": "In our tests on 28 metals, its plasma frequencies missed the measured ones by 13% in the median and were mostly too high, most of all in the magnets Fe and FeSn, at 1.7 and 2.6 times the measured."}, "notes": ["BoltzTraP2 interpolated the bands from 244 irreducible k-points. The sums over the Fermi surface are at 300 K, without spin–orbit coupling. The plasma frequency is Drude's, unscreened. All electrons are taken to have one mean free path λ, which isn't calculated. Correlations that make electrons heavier are left out."], "structure": {"cell": {"a": 3.807, "c": 10.976}, "sites": [["Li", "2a", 0, 0, 0], ["Sr", "2a", 0, 0, 0.329], ["Sn", "2a", 0, 0, 0.6361], ["N", "2a", 0, 0, 0.8244]], "relaxed_in": "r²SCAN", "starting_structure": "a guess, made by putting other elements into another crystal's structure, and relaxing or resizing it with learned potentials"}, "values": {"plasma_frequency_eV": 4.36, "rms_fermi_velocity_1e5_m_per_s": 8.44, "resistivity_times_mean_free_path_1e-16_ohm_m2": 22.4, "lowest_plasma_frequency_eV": 1.53, "highest_plasma_frequency_eV": 5.23, "resistivity_times_mean_free_path_along_best_axis_1e-16_ohm_m2": 15.7, "resistivity_times_mean_free_path_along_worst_axis_1e-16_ohm_m2": 157}, "ground_state": {"method": "r²SCAN", "program": "dft", "energy_above_hull_meV_per_atom": 5, "magnetic_order": "none"}, "notes_on_the_results": {"notes": ["The plasma frequency is 5.23 eV in the ab plane and 1.53 along c, with a root mean square of 4.36. On their own k-mesh, these sums have 0.20 states per eV and atom at the Fermi level.", "The resistivity times λ is 15.7 × 10⁻¹⁶ Ω m² in the ab plane and 157 along c, with a harmonic mean of 22.4."]}, "run_times": {"this_property": ["r²SCAN single point with band energies, 3 runs (4 atoms, 576 k-points): from 9 s (bands at 89 k-points) to 24 s (bands at 320 k-points) on 4 vCPUs (Intel Xeon), summing to 47 s.", "BoltzTraP2, band interpolation and Boltzmann transport, 2 runs (4 atoms, 2 bands): 10 s (89 irreducible k-points) and 12 s (244 irreducible k-points) on 4 vCPUs (Intel Xeon).", "Together these used 4.6 vCPU-minutes."]}}